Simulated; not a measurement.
{"material": "amorphous As₄₇Ga₈Si₅Se₃₂Te₈", "family": "chalcogenide glasses", "design": {"Ge": 0, "As": 47, "Sb": 0, "Si": 5, "Ga": 8, "chalcogens": {"Se": 80, "Te": 20}}, "nominal_atomic_percent": {"As": 47, "Ga": 8, "Si": 5, "Se": 32.0, "Te": 8.0}, "method": "One small cell of this glass, which a learned potential quenched from the melt. r²SCAN-D3 in the DFT code relaxed the atoms without spin, in a cell whose volume the potential had set, and HSE06 was run on the result. A gap lies between a cell's highest filled and lowest empty levels at Γ. The gap without tail states leaves about four orbitals per hundred atoms out of each band. The formation energy is from the elements' crystals, with no correction. The quench is many orders of magnitude faster than any real melt's, and the glass has no hydrogen or pores, so a deposited film may be denser or lighter. This composition may crystallise or unmix when it is really melted. In tests r²SCAN-D3 lowered the potential's resting cells by 20 to 75 meV/atom, so the potential's structures are approximate.", "check_against_measurements": "None of these values has been checked against measurements.", "atoms_in_the_cell": {"As": 38, "Ga": 6, "Se": 26, "Si": 4, "Te": 7}, "shows_crystalline_order": false, "formation_energy_ev_per_atom": -0.091, "r2scan_gap_ev": 0.72, "r2scan_gap_without_tail_states_ev": 1.454, "hse06_gap_ev": 1.09, "hse06_gap_without_tail_states_ev": 1.885, "relaxation": {"converged": true, "steps": 13, "energy_change_ev": -1.535, "largest_force_left_ev_per_angstrom": 0.067}, "structure_from_the_learned_potential": {"cubic_cell_side_angstrom": 13.307, "positions_angstrom": {"As": [[8.972, 7.312, 4.098], [6.293, 0.499, 9.311], [3.18, 4.143, 2.712], [5.711, 3.583, 6.557], [3.247, 3.707, 6.983], [9.685, 11.965, 6.262], [4.339, 8.826, 9.949], [8.416, 5.729, 0.643], [1.638, 4.202, 0.767], [11.316, 8.136, 3.8], [4.219, 10.902, 11.314], [7.993, 0.452, 5.974], [8.029, 1.983, 8.31], [12.909, 1.707, 6.404], [9.387, 10.784, 1.211], [3.241, 2.852, 12.717], [2.949, 6.131, 13.215], [9.804, 8.529, 7.367], [11.572, 7.954, 8.966], [1.883, 3.332, 10.612], [2.069, 0.369, 3.486], [4.652, 5.872, 1.669], [10.982, 7.613, 0.381], [1.018, 2.399, 4.455], [9.335, 12.872, 2.565], [7.952, 8.725, 9.057], [5.919, 5.446, 8.192], [9.301, 3.194, 11.286], [11.558, 9.647, 1.769], [4.209, 1.229, 4.505], [9.167, 6.336, 6.429], [13.078, 6.567, 7.534], [7.278, 12.325, 3.821], [3.736, 2.526, 9.147], [3.6, 6.104, 7.539], [11.7, 6.185, 2.288], [11.075, 12.266, 4.202], [9.491, 5.203, 2.86]], "Ga": [[7.171, 8.672, 12.449], [1.542, 13.141, 11.415], [11.734, 5.191, 10.999], [2.623, 10.275, 13.217], [7.865, 12.156, 11.706], [0.966, 10.139, 10.251]], "Se": [[5.496, 7.319, 11.413], [12.504, 10.129, 8.661], [10.086, 12.096, 12.624], [5.277, 4.116, 10.096], [5.873, 5.109, 4.676], [3.574, 11.213, 2.003], [12.716, 7.124, 12.124], [2.676, 11.872, 9.596], [2.096, 5.794, 4.134], [0.422, 11.166, 12.432], [13.143, 4.684, 9.046], [6.651, 0.941, 11.609], [4.676, 8.545, 4.445], [9.286, 2.255, 5.067], [6.413, 10.845, 13.16], [11.32, 3.415, 12.569], [9.159, 8.722, 11.111], [9.485, 5.269, 10.104], [10.001, 1.541, 9.551], [2.805, 0.602, 13.296], [1.265, 10.06, 4.771], [0.31, 12.739, 6.857], [0.334, 1.55, 10.315], [7.515, 7.797, 1.354], [8.23, 10.351, 5.244], [2.111, 8.035, 10.406]], "Si": [[2.902, 9.458, 3.269], [1.931, 12.191, 5.335], [11.303, 1.261, 4.684], [4.043, 6.445, 5.18]], "Te": [[5.929, 1.116, 2.586], [6.278, 4.134, 0.621], [12.367, 2.421, 2.723], [1.738, 8.111, 1.335], [7.836, 11.502, 9.142], [11.465, 5.188, 5.988], [4.322, 12.453, 6.134]]}}, "structure_relaxed_by_dft": {"cubic_cell_side_angstrom": 13.307, "positions_angstrom": {"As": [[8.908, 7.432, 4.025], [6.091, 13.188, 9.099], [3.261, 3.961, 2.606], [5.737, 3.532, 6.351], [3.3, 3.592, 6.887], [10.277, 12.002, 6.49], [4.16, 9.038, 9.966], [8.499, 5.675, 0.692], [1.74, 4.155, 0.642], [11.23, 8.366, 3.752], [4.268, 11.082, 11.401], [8.43, 0.356, 6.131], [7.721, 1.606, 8.235], [13.139, 1.742, 6.389], [9.319, 10.884, 1.341], [3.435, 2.843, 12.613], [3.041, 6.142, 13.177], [9.581, 8.51, 7.469], [11.476, 8.125, 9.234], [2.185, 3.367, 10.506], [2.082, 0.32, 3.41], [4.765, 5.702, 1.65], [10.706, 7.898, 0.38], [1.104, 2.378, 4.331], [9.4, 12.937, 2.744], [7.659, 8.801, 9.114], [5.975, 5.433, 7.95], [9.057, 3.031, 11.222], [11.521, 9.822, 1.712], [4.135, 1.025, 4.656], [9.299, 6.34, 6.238], [13.228, 6.813, 7.97], [7.383, 12.408, 4.11], [3.96, 2.455, 8.997], [3.602, 6.023, 7.438], [11.687, 6.457, 2.206], [11.26, 12.337, 4.266], [9.594, 5.303, 2.92]], "Ga": [[6.995, 8.533, 12.443], [1.517, 13.244, 11.462], [11.323, 5.28, 11.003], [2.706, 10.461, 13.263], [7.765, 12.075, 11.854], [0.869, 10.262, 10.382]], "Se": [[5.352, 7.348, 11.19], [12.2, 10.36, 9.043], [9.953, 12.218, 12.751], [5.523, 4.09, 9.877], [5.875, 5.075, 4.499], [3.728, 11.157, 2.105], [12.331, 7.314, 11.938], [2.48, 11.903, 9.634], [2.151, 5.677, 3.982], [0.442, 11.313, 12.601], [12.939, 4.848, 9.266], [6.425, 0.72, 11.311], [4.697, 8.455, 4.383], [9.429, 2.285, 5.229], [6.277, 10.71, 13.143], [11.091, 3.365, 12.43], [8.986, 8.591, 11.111], [9.06, 5.164, 10.141], [9.739, 1.324, 9.454], [2.847, 0.664, 13.288], [1.171, 9.913, 4.625], [0.386, 12.733, 6.817], [0.458, 1.758, 10.377], [7.321, 7.636, 1.305], [8.83, 10.163, 5.838], [1.953, 8.15, 10.454]], "Si": [[2.933, 9.366, 3.203], [1.864, 12.054, 5.182], [11.481, 1.346, 4.71], [4.043, 6.357, 5.096]], "Te": [[6.146, 0.985, 2.909], [6.379, 4.053, 0.488], [12.315, 2.548, 2.706], [1.82, 8.141, 1.17], [8.149, 11.417, 9.282], [11.868, 5.878, 5.868], [4.302, 12.039, 5.917]]}}, "run_times": ["a learned potential's quench at 0.5 K/ps in LAMMPS, 4 melts to a run, 4 runs (400 atoms): 4,760 to 4,809 s each on 4 vCPUs (Intel Xeon).", "a learned potential's quench of 6 small cells in LAMMPS (81 atoms): 237 s on 4 vCPUs (AMD EPYC).", "r²SCAN-D3 relaxation, 6 runs (79 to 81 atoms): 88 to 478 s each on 16 vCPUs (AMD EPYC, Intel Xeon).", "r²SCAN-D3 single point, 6 runs (79 to 81 atoms): 9 to 26 s each on 16 vCPUs (AMD EPYC, Intel Xeon).", "HSE06 single point, 6 runs (79 to 81 atoms): 22 to 56 s each on 16 vCPUs (AMD EPYC, Intel Xeon)."]}